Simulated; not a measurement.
{"material": "Fd-3m TiW(110) [bcc (110)] on R-3c LaAlO₃(10-14)", "family": "metals on semiconductors and insulators", "design": {"substrate": "LaAlO3", "film": "TiW", "fit": 1}, "method": "One abrupt interface between two stoichiometric slabs in vacuum, at 0 K, with the film strained to the substrate. Indices are on the axes of each space group's standard setting. Each crystal was relaxed beforehand in r²SCAN+rVV10 in VASP. The learned potential PET-MAD ranked its faces and endings, and with D3 chose the arrangement, and but for magnetic metals and some other magnets set the film's thinning and inner displacements and each slab's far face, which DFT holds as they are. r²SCAN+rVV10 in our DFT code (PAW, 480 eV, dipole correction) relaxed up to 6 Å on each side of the interface, and the same atoms of each slab alone, for up to three pairs of endings. The values are those of the pair with the highest work of separation less the cost of its two cuts, which is the potential's less what the bare slabs gain in DFT. Band edges are those of the unstrained bulk crystals in HSE06, plus any spin–orbit shift from r²SCAN in VASP, lined up by the atoms' potentials in each slab's middle, and followed to the interface along any field there.", "check_against_measurements": {"summary": "The barriers were compared with published measurements on 249 pairs, whatever face was measured and with a pair's two barriers related by its measured gap, and were 0.45 eV off for electrons and 0.53 for holes (root mean square), with the largest misses on wide gaps. Their differences between two substrates under one metal beat predicting none, though for electrons only narrowly without the gaps of over 5 eV, but those between two metals on one substrate didn't: they were 0.44 eV off against 0.38, though 70% of those measured at 0.2 eV or more had the right sign. The works were compared with those of 62 pairs, mostly from liquid drops on ceramics or glass and then raised by 28% (the median by which the solid metals' calculated surface energies exceed their liquids' measured surface tensions), and were 0.76 J/m² too high on average, most of all on nitrides, SiC and diamond, and their differences were worse than predicting none (1.04 against 0.54 J/m²). The dipole is unchecked. Where two metals' barriers were calculated to differ by 0.65 eV or more, the measured difference was typically a third of that, so a ranking of metals is the calculation's, and may not hold in real contacts. The 25 electron barriers that were calculated at 0.6 eV or less, with 1.5 eV or more for holes, were 0.5 eV too low on average. About a fifth of the library was added after this comparison: most of its magnets, ordered alloys and semimetals, every crystal of over 24 atoms, and those with Pr, Nd or a noble gas. Eleven electron barriers with those metals, seven of them Cr's, were then 0.77 eV off, or 0.43 without Cr on BN, which was 2.2 eV too low. Three more were stopped unfinished.", "properties": {"electron barrier": {"bar": "missed, with an error in a change of substrate of 0.63 eV, against a bar of 0.40 and 1.31 for predicting no change", "least_change_taken_as_resolved": "0.65 eV"}, "hole barrier": {"bar": "missed, with an error in a change of substrate of 0.80 eV, against a bar of 0.40 and 1.71 for predicting no change", "least_change_taken_as_resolved": "0.8 eV"}}, "failed": {"a barrier's change between two metals on one substrate": "an error of 0.44 eV, against a bar of 0.40 and 0.38 for predicting no change", "work of separation": "an error in a change of 1.04 J/m², against a bar of 0.45 and 0.54 for predicting no change"}}, "known_limit": "Against measurements of liquid metals on crystals with a gap, this method's works of separation did worse than predicting no change. They are those of ideal, clean faces, and can be many times the measured ones, above all on diamond, SiC and nitrides.", "warnings": ["TiW is a small ordered cell, which stands for a crystal whose mixed atoms are usually disordered.", "Nothing tests how far the two crystals would react in time, or whether this interface could be grown. Other faces, endings or oxygen contents can give very different values."], "caution": "Some of these results are doubtful; see the notes after them.", "substrate": {"formula": "LaAlO3", "space_group": "R-3c", "lattice_lengths_A": [5.35, 5.35, 13.066], "face": "(10-14)", "cells_in_the_ending": 1, "outer_planes_before_relaxing": "O₂, La₂Al₂O₂ at 1.3 Å, O₄ at 2.6 Å (the cut goes through a plane of O₄, and leaves it partly filled, with O₂)", "on_the_relaxed_bare_face": "each element's outermost atom lies at a depth of 0.0 Å for O, 0.9 Å for La and 1.1 Å for Al", "hse06_gap_eV": 5.24, "r2scan_rvv10_gap_without_spin_orbit_coupling_eV": 4.34, "spin_orbit_coupling_included": true, "bare_ionisation_energy_eV": 7.54, "bare_electron_affinity_eV": 2.3}, "film": {"formula": "TiW", "space_group": "Fd-3m", "lattice_lengths_A": [6.341, 6.341, 6.341], "face": "(110)", "cells_in_the_ending": 1, "outer_planes_before_relaxing": "Ti₂W₂, Ti₂W₂ at 2.2 Å", "on_the_relaxed_bare_face": "each element's outermost atom lies at a depth of 0.0 Å for Ti and 0.3 Å for W", "note": "The lattice lengths are the unstrained crystal's, and the bare levels the strained film's.", "bare_work_function_eV": 4.69}, "fit": "3 cells of TiW(110) on 2 of LaAlO₃(10-14), with [1-1-2] along [20-2-1], in 80.9 Å² and 212 atoms; the film is strained by −2.6% and −2.7% in the plane and +3.0% along its normal", "values": {"electron_barrier_eV": 0.92, "hole_barrier_eV": 4.32, "work_of_separation_J_per_m2": 2.04, "shortest_distance_across_A": 2.01, "interface_dipole_eV": 1.47}, "standard_errors": {"work_of_separation_J_per_m2": 0.08, "electron_barrier_eV": 0.01, "hole_barrier_eV": 0.01, "interface_dipole_eV": 0.05, "shortest_distance_across_A": 0.02}, "definitions": {"electron_barrier_eV": "The substrate's conduction edge less the Fermi level.", "hole_barrier_eV": "The Fermi level less the substrate's valence edge.", "work_of_separation_J_per_m2": "The energy to part the interface into two relaxed slabs, with the film still strained.", "shortest_distance_across_A": "The shortest distance between an atom of the substrate and one of the film.", "interface_dipole_eV": "How far joining raises the film's levels against the substrate's, from where a common vacuum level puts them.", "standard_errors": "Rough allowances for tied endings, a field in a slab, charge in r²SCAN's bands or a semimetal's gap on the k-mesh. They aren't statistical, and leave out the method's own error."}, "search": ["the learned potential PET-MAD, with D3's dispersion, relaxed 32 placings of 3 pairs of endings, and has a work of separation of 2.23 J/m² for this one", "LaAlO₃ ends, before relaxing and in one cell of its face, in O₂, La₂Al₂O₂ at 1.3 Å, O₄ at 2.6 Å (the cut goes through a plane of O₄, and leaves it partly filled, with O₂)", "TiW ends, before relaxing and in one cell of its face, in Ti₂W₂, Ti₂W₂ at 2.2 Å", "TiW's indices are on its ordered cell's axes, and its (110) is the (110) face of its parent bcc"], "other_endings": ["in the same DFT with LaAlO₃ ending in O₂, La₂Al₂O₂ at 1.4 Å, O₄ at 2.7 Å (the cut goes through a plane of O₄, and leaves it partly filled, with O₂), which ranks 0.01 J/m² behind: electron barrier 0.91 eV, hole barrier 4.34 eV, dipole +1.57 eV and work of separation 2.19 J/m², with a bare ionisation energy of 7.46 eV for LaAlO₃ and Ti–O nearest across (its joined cell's furthest atom, of O, moved 0.38 Å)", "in the same DFT with LaAlO₃ ending in O₂, La₂Al₂O₂ at 1.4 Å, O₄ at 2.7 Å (the cut goes through a plane of O₄, and leaves it partly filled, with O₂), which ranks 0.02 J/m² behind: electron barrier 0.91 eV, hole barrier 4.33 eV, dipole +1.36 eV and work of separation 2.12 J/m², with a bare ionisation energy of 7.66 eV for LaAlO₃ and Ti–O nearest across (its joined cell's furthest atom, of O, moved 0.50 Å)", "another pair of endings ties with the first, in this ranking or in the potential's alone, so its values could have come first"], "bonding": "shortest distance across 2.01 Å (Ti–O, the film's atom first); contacts within 1.17 times their covalent radii and 0.7 Å of both atoms' shortest: Ti–O 9.9 per nm² at 2.01–2.46 Å, W–O 7.4 per nm² at 2.15–2.41 Å", "structure": {"cell_A": [[0.0, 7.558, 0.0], [-10.699, 0.0, 0.0], [0.0, 0.0, 44.8]], "symbols": "O O La La Al Al O O O O O O La La Al Al O O O O O O La La Al Al O O O O O O La La Al Al O O O O O O La La Al Al O O O O O O La La Al Al O O O O O O La La Al Al O O O O O O La La Al Al O O O O O O La La Al Al O O O O O O La La Al Al O O O O O O La La Al Al O O O O O O La La Al Al O O O O O O La La Al Al O O O O O O La La Al Al O O O O Ti Ti W W Ti Ti W W Ti Ti W W Ti Ti W W Ti Ti W W Ti Ti W W Ti Ti W W Ti Ti W W Ti Ti W W Ti Ti W W Ti Ti W W Ti Ti W W Ti Ti W W Ti Ti W W Ti Ti W W Ti Ti W W Ti Ti W W Ti Ti W W", "substrate_atoms": 140, "positions_from_the_learned_potential_A": [[-3.67, 3.75, 6.76], [-1.68, 7.53, 6.77], [-2.68, 1.84, 7.71], [-2.67, 5.62, 7.71], [-0.21, 7.52, 7.86], [-10.49, 3.74, 7.86], [-5.31, 1.84, 7.74], [-0.03, 5.63, 7.74], [-1.44, 3.7, 8.87], [-3.91, 7.48, 8.87], [-1.19, 0.0, 9.37], [-4.16, 3.78, 9.36], [-0.01, 5.63, 10.47], [-10.69, 1.85, 10.47], [-2.67, 3.74, 10.45], [-2.68, 7.52, 10.45], [-2.6, 5.63, 10.44], [-2.75, 1.85, 10.44], [-4.13, 7.45, 11.66], [-1.22, 3.67, 11.66], [-3.88, 3.82, 11.93], [-1.47, 0.04, 11.93], [-2.67, 1.86, 13.12], [-2.67, 5.64, 13.12], [-0.0, 7.53, 13.12], [-0.0, 3.75, 13.12], [-5.2, 1.86, 13.12], [-0.15, 5.64, 13.12], [-1.41, 3.65, 14.38], [-3.94, 7.43, 14.38], [-1.26, 0.08, 14.53], [-4.09, 3.86, 14.53], [-0.0, 5.65, 15.79], [-0.0, 1.87, 15.79], [-2.67, 3.76, 15.79], [-2.67, 7.54, 15.79], [-2.52, 5.65, 15.79], [-2.83, 1.87, 15.79], [-4.09, 7.43, 17.05], [-1.26, 3.65, 17.05], [-3.94, 3.87, 17.2], [-1.41, 0.09, 17.2], [-2.67, 1.88, 18.46], [-2.67, 5.65, 18.46], [-0.0, 7.54, 18.46], [-0.0, 3.76, 18.46], [-5.2, 1.88, 18.46], [-0.15, 5.65, 18.46], [-1.4, 3.67, 19.75], [-3.95, 7.46, 19.75], [-1.26, 0.08, 19.9], [-4.09, 3.85, 19.91], [-10.69, 5.67, 21.09], [-10.69, 1.89, 21.12], [-2.67, 3.77, 21.13], [-2.69, 7.54, 21.13], [-2.55, 5.66, 21.12], [-2.81, 1.87, 21.17], [-4.09, 7.39, 22.44], [-1.28, 3.68, 22.41], [-3.95, 3.91, 22.63], [-1.42, 0.07, 22.6], [-2.71, 1.88, 23.74], [-2.6, 5.69, 23.68], [-5.35, 0.0, 23.91], [-5.34, 3.75, 23.9], [-5.3, 1.87, 23.6], [-0.03, 5.66, 23.61], [-1.47, 3.88, 25.09], [-3.73, 7.49, 25.06], [-9.02, 3.75, 6.76], [-7.03, 7.53, 6.77], [-8.03, 1.84, 7.71], [-8.02, 5.62, 7.71], [-5.56, 7.52, 7.86], [-5.14, 3.74, 7.86], [-10.66, 1.84, 7.74], [-5.38, 5.63, 7.74], [-6.79, 3.7, 8.87], [-9.26, 7.48, 8.87], [-6.54, 0.0, 9.37], [-9.51, 3.78, 9.36], [-5.36, 5.63, 10.47], [-5.34, 1.85, 10.47], [-8.02, 3.74, 10.45], [-8.03, 7.52, 10.45], [-7.95, 5.63, 10.44], [-8.1, 1.85, 10.44], [-9.48, 7.45, 11.66], [-6.57, 3.67, 11.66], [-9.23, 3.82, 11.93], [-6.82, 0.04, 11.93], [-8.02, 1.86, 13.12], [-8.02, 5.64, 13.12], [-5.35, 7.53, 13.12], [-5.35, 3.75, 13.12], [-10.55, 1.86, 13.12], [-5.5, 5.64, 13.12], [-6.76, 3.65, 14.38], [-9.29, 7.43, 14.38], [-6.61, 0.08, 14.53], [-9.44, 3.86, 14.53], [-5.35, 5.65, 15.79], [-5.35, 1.87, 15.79], [-8.02, 3.76, 15.79], [-8.02, 7.54, 15.79], [-7.87, 5.65, 15.79], [-8.17, 1.87, 15.79], [-9.44, 7.43, 17.05], [-6.61, 3.65, 17.05], [-9.29, 3.87, 17.2], [-6.76, 0.09, 17.2], [-8.02, 1.88, 18.46], [-8.02, 5.65, 18.46], [-5.35, 7.54, 18.46], [-5.35, 3.76, 18.46], [-10.55, 1.88, 18.46], [-5.5, 5.65, 18.46], [-6.74, 3.7, 19.75], [-9.3, 7.49, 19.75], [-6.61, 0.05, 19.91], [-9.44, 3.81, 19.9], [-5.36, 5.67, 21.1], [-5.36, 1.89, 21.13], [-8.01, 3.77, 21.13], [-8.03, 7.54, 21.14], [-7.99, 5.66, 21.11], [-8.04, 1.88, 21.17], [-9.42, 0.0, 22.41], [-6.61, 3.84, 22.44], [-9.28, 3.76, 22.59], [-6.76, 7.46, 22.64], [-8.02, 1.89, 23.73], [-8.07, 5.63, 23.69], [-10.68, 7.54, 23.81], [-0.02, 3.79, 23.8], [-10.65, 1.88, 23.85], [-5.37, 5.66, 24.27], [-6.91, 3.77, 25.07], [-9.18, 7.4, 25.08], [-7.52, 4.38, 38.03], [-10.21, 4.36, 38.04], [-1.28, 1.84, 37.84], [-9.31, 1.84, 37.84], [-0.4, 3.11, 35.68], [-10.21, 0.58, 35.68], [-8.42, 3.12, 35.72], [-9.32, 5.62, 35.72], [-7.53, 4.36, 33.41], [-10.2, 4.37, 33.41], [-1.29, 1.85, 33.41], [-9.31, 1.85, 33.41], [-0.4, 3.1, 31.11], [-10.21, 0.6, 31.11], [-8.42, 3.11, 31.11], [-9.31, 5.64, 31.12], [-7.53, 4.37, 28.79], [-10.21, 4.37, 28.86], [-1.28, 1.84, 28.81], [-9.32, 1.85, 28.82], [-0.32, 3.08, 26.55], [-10.26, 0.6, 26.59], [-8.4, 3.23, 26.61], [-9.32, 5.69, 26.63], [-0.39, 6.9, 38.03], [-3.08, 6.87, 38.04], [-4.85, 4.36, 37.84], [-2.18, 4.36, 37.84], [-3.96, 5.63, 35.68], [-3.08, 3.1, 35.68], [-1.28, 5.64, 35.72], [-2.19, 0.58, 35.72], [-0.4, 6.88, 33.41], [-3.07, 6.89, 33.41], [-4.86, 4.36, 33.41], [-2.18, 4.37, 33.41], [-3.97, 5.62, 31.09], [-3.07, 3.12, 31.11], [-1.3, 5.62, 31.12], [-2.18, 0.59, 31.11], [-0.4, 6.88, 28.86], [-3.07, 6.89, 28.79], [-4.85, 4.38, 28.79], [-2.18, 4.35, 28.8], [-4.07, 5.69, 26.35], [-3.01, 3.2, 26.52], [-1.29, 5.56, 26.63], [-2.2, 0.47, 26.59], [-3.95, 1.86, 38.03], [-6.64, 1.84, 38.04], [-8.42, 6.88, 37.84], [-5.74, 6.88, 37.84], [-7.53, 0.59, 35.68], [-6.64, 5.62, 35.68], [-4.85, 0.6, 35.72], [-5.75, 3.1, 35.72], [-3.97, 1.84, 33.41], [-6.64, 1.85, 33.41], [-8.42, 6.88, 33.41], [-5.75, 6.89, 33.41], [-7.54, 0.58, 31.11], [-6.63, 5.64, 31.09], [-4.87, 0.58, 31.11], [-5.74, 3.12, 31.11], [-3.95, 1.87, 28.85], [-6.65, 1.83, 28.84], [-8.42, 6.9, 28.81], [-5.76, 6.88, 28.8], [-7.59, 0.51, 26.51], [-6.54, 5.59, 26.33], [-4.92, 0.65, 26.68], [-5.68, 3.06, 26.66]], "relaxed_positions_A": [[-3.67, 3.75, 6.76], [-1.68, 7.53, 6.77], [-2.68, 1.84, 7.71], [-2.67, 5.62, 7.71], [-0.21, 7.52, 7.86], [-10.49, 3.74, 7.86], [-5.31, 1.84, 7.74], [-0.03, 5.63, 7.74], [-1.44, 3.7, 8.87], [-3.91, 7.48, 8.87], [-1.19, 0.0, 9.37], [-4.16, 3.78, 9.36], [-0.01, 5.63, 10.47], [-10.69, 1.85, 10.47], [-2.67, 3.74, 10.45], [-2.68, 7.52, 10.45], [-2.6, 5.63, 10.44], [-2.75, 1.85, 10.44], [-4.13, 7.45, 11.66], [-1.22, 3.67, 11.66], [-3.88, 3.82, 11.93], [-1.47, 0.04, 11.93], [-2.67, 1.86, 13.12], [-2.67, 5.64, 13.12], [0.0, 7.53, 13.12], [0.0, 3.75, 13.12], [-5.2, 1.86, 13.12], [-0.15, 5.64, 13.12], [-1.41, 3.65, 14.38], [-3.94, 7.43, 14.38], [-1.26, 0.08, 14.53], [-4.09, 3.86, 14.53], [0.0, 5.65, 15.79], [0.0, 1.87, 15.79], [-2.67, 3.76, 15.79], [-2.67, 7.54, 15.79], [-2.52, 5.65, 15.79], [-2.83, 1.87, 15.79], [-4.09, 7.43, 17.05], [-1.26, 3.65, 17.05], [-3.94, 3.87, 17.2], [-1.41, 0.09, 17.2], [-2.67, 1.88, 18.46], [-2.67, 5.65, 18.46], [0.0, 7.54, 18.46], [0.0, 3.76, 18.46], [-5.2, 1.88, 18.46], [-0.15, 5.65, 18.46], [-1.42, 3.66, 19.72], [-3.94, 7.46, 19.72], [-1.25, 0.09, 19.89], [-4.1, 3.86, 19.89], [-10.69, 5.67, 21.11], [-10.69, 1.89, 21.15], [-2.68, 3.78, 21.13], [-2.69, 7.54, 21.13], [-2.54, 5.66, 21.08], [-2.83, 1.88, 21.15], [-4.11, 7.38, 22.42], [-1.27, 3.7, 22.38], [-3.94, 3.94, 22.61], [-1.43, 0.07, 22.59], [-2.68, 1.89, 23.79], [-2.59, 5.68, 23.74], [-5.32, -0.01, 23.88], [-5.35, 3.77, 23.88], [-5.3, 1.88, 23.58], [-0.03, 5.66, 23.62], [-1.46, 3.86, 25.09], [-3.75, 7.51, 25.07], [-9.02, 3.75, 6.76], [-7.03, 7.53, 6.77], [-8.03, 1.84, 7.71], [-8.02, 5.62, 7.71], [-5.56, 7.52, 7.86], [-5.14, 3.74, 7.86], [-10.66, 1.84, 7.74], [-5.38, 5.63, 7.74], [-6.79, 3.7, 8.87], [-9.26, 7.48, 8.87], [-6.54, 0.0, 9.37], [-9.51, 3.78, 9.36], [-5.36, 5.63, 10.47], [-5.34, 1.85, 10.47], [-8.02, 3.74, 10.45], [-8.03, 7.52, 10.45], [-7.95, 5.63, 10.44], [-8.1, 1.85, 10.44], [-9.48, 7.45, 11.66], [-6.57, 3.67, 11.66], [-9.23, 3.82, 11.93], [-6.82, 0.04, 11.93], [-8.02, 1.86, 13.12], [-8.02, 5.64, 13.12], [-5.35, 7.53, 13.12], [-5.35, 3.75, 13.12], [-10.55, 1.86, 13.12], [-5.5, 5.64, 13.12], [-6.76, 3.65, 14.38], [-9.29, 7.43, 14.38], [-6.61, 0.08, 14.53], [-9.44, 3.86, 14.53], [-5.35, 5.65, 15.79], [-5.35, 1.87, 15.79], [-8.02, 3.76, 15.79], [-8.02, 7.54, 15.79], [-7.87, 5.65, 15.79], [-8.17, 1.87, 15.79], [-9.44, 7.43, 17.05], [-6.61, 3.65, 17.05], [-9.29, 3.87, 17.2], [-6.76, 0.09, 17.2], [-8.02, 1.88, 18.46], [-8.02, 5.65, 18.46], [-5.35, 7.54, 18.46], [-5.35, 3.76, 18.46], [-10.55, 1.88, 18.46], [-5.5, 5.65, 18.46], [-6.76, 3.69, 19.72], [-9.28, 7.49, 19.71], [-6.6, 0.06, 19.89], [-9.44, 3.82, 19.89], [-5.36, 5.66, 21.12], [-5.35, 1.89, 21.15], [-8.01, 3.77, 21.13], [-8.02, 7.54, 21.13], [-7.97, 5.66, 21.08], [-8.04, 1.88, 21.14], [-9.43, -0.02, 22.38], [-6.59, 3.86, 22.42], [-9.26, 3.77, 22.58], [-6.76, 7.46, 22.62], [-8.01, 1.88, 23.8], [-8.09, 5.65, 23.75], [-10.66, 7.54, 23.79], [-0.03, 3.78, 23.78], [-10.65, 1.88, 23.77], [-5.37, 5.66, 24.28], [-6.92, 3.78, 25.07], [-9.21, 7.44, 25.09], [-7.54, 4.4, 38.09], [-10.24, 4.38, 38.1], [-1.31, 1.86, 37.9], [-9.34, 1.87, 37.9], [-0.42, 3.13, 35.74], [-10.23, 0.61, 35.74], [-8.44, 3.14, 35.78], [-9.34, 5.64, 35.78], [-7.56, 4.39, 33.47], [-10.23, 4.4, 33.47], [-1.32, 1.87, 33.47], [-9.34, 1.87, 33.47], [-0.41, 3.13, 31.19], [-10.24, 0.61, 31.18], [-8.43, 3.13, 31.17], [-9.34, 5.65, 31.17], [-7.54, 4.39, 28.84], [-10.21, 4.39, 28.92], [-1.31, 1.87, 28.89], [-9.35, 1.87, 28.89], [-0.32, 3.15, 26.6], [-10.34, 0.6, 26.6], [-8.41, 3.23, 26.67], [-9.31, 5.67, 26.72], [-0.41, 6.92, 38.09], [-3.1, 6.9, 38.1], [-4.88, 4.38, 37.9], [-2.2, 4.39, 37.9], [-3.99, 5.65, 35.74], [-3.1, 3.12, 35.74], [-1.31, 5.66, 35.78], [-2.21, 0.6, 35.78], [-0.42, 6.9, 33.47], [-3.09, 6.91, 33.47], [-4.88, 4.39, 33.47], [-2.2, 4.39, 33.47], [-4.01, 5.65, 31.15], [-3.08, 3.14, 31.17], [-1.31, 5.65, 31.17], [-2.22, 0.61, 31.17], [-0.45, 6.91, 28.92], [-3.11, 6.91, 28.85], [-4.87, 4.4, 28.85], [-2.21, 4.38, 28.88], [-4.09, 5.73, 26.38], [-3.06, 3.22, 26.57], [-1.35, 5.63, 26.73], [-2.25, 0.51, 26.67], [-3.98, 1.88, 38.09], [-6.67, 1.86, 38.1], [-8.44, 6.9, 37.9], [-5.77, 6.9, 37.9], [-7.55, 0.61, 35.74], [-6.67, 5.64, 35.74], [-4.87, 0.62, 35.78], [-5.78, 3.12, 35.78], [-3.99, 1.87, 33.47], [-6.66, 1.88, 33.47], [-8.45, 6.91, 33.47], [-5.77, 6.91, 33.47], [-7.57, 0.6, 31.17], [-6.65, 5.65, 31.15], [-4.88, 0.62, 31.17], [-5.77, 3.13, 31.17], [-3.99, 1.9, 28.9], [-6.67, 1.84, 28.9], [-8.45, 6.92, 28.88], [-5.79, 6.9, 28.85], [-7.6, 0.52, 26.56], [-6.57, 5.57, 26.37], [-4.95, 0.69, 26.7], [-5.71, 3.06, 26.7]], "largest_force_eV_per_A": 0.038}, "notes_on_the_results": {"warnings": ["LaAlO₃'s bare levels, and so the dipole, are those of its partly filled plane, and may be far from a real surface's. So may the line-up, where the crystals hardly bond."]}, "run_times": ["structure search with the learned potential PET-MAD and D3 (212 atoms): 526 s on 16 vCPUs (Intel Xeon).", "r²SCAN+rVV10 potentials and edges of a bulk crystal in our DFT code (10 atoms): 9 s on 16 vCPUs (Intel Xeon).", "HSE06 band edges of a bulk crystal in our DFT code (10 atoms): 6 s on 16 vCPUs (AMD EPYC).", "r²SCAN+rVV10 relaxation of a slab in our DFT code, 7 runs (72 to 212 atoms): 126 to 2,096 s each on 16 vCPUs (Intel Xeon).", "r²SCAN+rVV10 single point of a slab in our DFT code, 3 runs (212 atoms): 206 to 401 s each on 60 vCPUs (AMD EPYC, Intel Xeon).", "r²SCAN+rVV10 single point of a slab in our DFT code, 4 runs (72 to 140 atoms): 147 to 229 s each on 16 vCPUs (Intel Xeon)."]}